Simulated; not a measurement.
{"series": "Wet etching by HF₂⁻, with 1 further water molecule: Ge(SiH₃)–SiH₃, with H or OH on the centre", "what_changes": "the number of OH groups on the centre", "about": "These values are gathered from the members' own records, and the series may have further members that aren't given here. A pair of members is compared in the methods that have both. The methods disagree on it if two put it in opposite orders, each by more than any stated margin, and it's otherwise too close to tell if one is within that margin. Signs are counted likewise. A percentage is null where the mean size is within the margin. Agreement between methods doesn't show that they're right.", "quantities": [{"quantity": "the free-energy barrier at 25 °C, in kJ/mol, as the largest rise from the separate reactants, their complex or an intermediate", "methods_and_checks": ["Each cluster is a free molecule, whose name gives the bond that breaks after a dash, or as atoms 1 and 2 of its SMILES, and one step's rate isn't a film's etch rate. The functionals' values are def2-TZVPD single points by PySCF 2.15.1, in SMD water unless another continuum is named, on B3LYP-D4's structures, which a learned potential proposed, and with B3LYP-D4's vibrations. Any CCSD(T) is Psi4 1.11's DLPNO, with MP2's correction to the basis limit and ωB97M-V's solvation. The separate reactants are the cluster alone, and the etchant with its waters, each at 1 mol/L but for water, which is pure. Every method's barrier is along the path whose top is the lowest found by ωB97M-V, though it may start from a minimum beside that path, and every method's highest free energy is on that same path, which needn't be the lowest by the other methods. These calculations missed their check against measurements. ωB97M-V's barriers are 13 kJ/mol (17%) off on average for molecules in water, and order 49 of 53 clearly different pairs rightly, but its differences are about as far off as the measured ones are large. Against films' etch rates it's 27 kJ/mol (30%) off for Si, Ge and their compounds, and 44 (54%) too low for metals' oxides. It orders only 24 of 35 clear pairs of films rightly, and wrongly makes nitride faster than silica in dilute HF, and Ge slower than Si in H₂O₂.", "The continuum alone hydrates a small ion too weakly, so with few waters the separate reactants lie too high, by tens of kJ/mol where there are none, and the levels above them are too low. The barrier can still be much higher, with so little water to carry a proton or hydrate the group that leaves."], "members": [{"member": "GeH₂(SiH₃)–SiH₃", "note": "Direct.", "ωB97M-V": 154.4, "PBE0-D3(BJ)": 162.5, "r²SCAN-D4": 152.8, "LC-ωPBE-D3(BJ)": 169.6, "CCSD(T)": 172.3, "ωB97M-V in C-PCM": 159.7}, {"member": "Ge(SiH₃)(OH)₂–SiH₃", "note": "Associative. Its record lists a doubt.", "ωB97M-V": 129.8, "PBE0-D3(BJ)": 131.9, "r²SCAN-D4": 127.1, "LC-ωPBE-D3(BJ)": 149.9, "CCSD(T)": 139.7, "ωB97M-V in C-PCM": 124.7}], "agreement": {"margin": 4.0, "all methods": {"on_each_member's_sign": {"agree": 2, "disagree": 0}, "on_each_pair's_order": {"agree": 1, "disagree": 0}}, "PBE0-D3(BJ) against ωB97M-V": {"on_each_member's_sign": {"agree": 2, "disagree": 0}, "on_each_pair's_order": {"agree": 1, "disagree": 0}, "mean_difference": 5.1, "mean_absolute_difference_as_percent_of_the_mean_size": 3.6, "mean_absolute_difference_in_changes_between_members_as_percent_of_their_mean_size": 24.4}, "r²SCAN-D4 against ωB97M-V": {"on_each_member's_sign": {"agree": 2, "disagree": 0}, "on_each_pair's_order": {"agree": 1, "disagree": 0}, "mean_difference": -2.15, "mean_absolute_difference_as_percent_of_the_mean_size": 1.5, "mean_absolute_difference_in_changes_between_members_as_percent_of_their_mean_size": 4.5}, "LC-ωPBE-D3(BJ) against ωB97M-V": {"on_each_member's_sign": {"agree": 2, "disagree": 0}, "on_each_pair's_order": {"agree": 1, "disagree": 0}, "mean_difference": 17.6, "mean_absolute_difference_as_percent_of_the_mean_size": 12.4, "mean_absolute_difference_in_changes_between_members_as_percent_of_their_mean_size": 19.9}, "CCSD(T) against ωB97M-V": {"on_each_member's_sign": {"agree": 2, "disagree": 0}, "on_each_pair's_order": {"agree": 1, "disagree": 0}, "mean_difference": 13.9, "mean_absolute_difference_as_percent_of_the_mean_size": 9.8, "mean_absolute_difference_in_changes_between_members_as_percent_of_their_mean_size": 32.5}, "ωB97M-V in C-PCM against ωB97M-V": {"on_each_member's_sign": {"agree": 2, "disagree": 0}, "on_each_pair's_order": {"agree": 1, "disagree": 0}, "mean_difference": 0.1, "mean_absolute_difference_as_percent_of_the_mean_size": 3.7, "mean_absolute_difference_in_changes_between_members_as_percent_of_their_mean_size": 42.3}}}, {"quantity": "the path's highest free energy above the separate reactants at 25 °C, in kJ/mol", "methods_and_checks": ["Each cluster is a free molecule, whose name gives the bond that breaks after a dash, or as atoms 1 and 2 of its SMILES, and one step's rate isn't a film's etch rate. The functionals' values are def2-TZVPD single points by PySCF 2.15.1, in SMD water unless another continuum is named, on B3LYP-D4's structures, which a learned potential proposed, and with B3LYP-D4's vibrations. Any CCSD(T) is Psi4 1.11's DLPNO, with MP2's correction to the basis limit and ωB97M-V's solvation. The separate reactants are the cluster alone, and the etchant with its waters, each at 1 mol/L but for water, which is pure. Every method's barrier is along the path whose top is the lowest found by ωB97M-V, though it may start from a minimum beside that path, and every method's highest free energy is on that same path, which needn't be the lowest by the other methods. These calculations missed their check against measurements. ωB97M-V's barriers are 13 kJ/mol (17%) off on average for molecules in water, and order 49 of 53 clearly different pairs rightly, but its differences are about as far off as the measured ones are large. Against films' etch rates it's 27 kJ/mol (30%) off for Si, Ge and their compounds, and 44 (54%) too low for metals' oxides. It orders only 24 of 35 clear pairs of films rightly, and wrongly makes nitride faster than silica in dilute HF, and Ge slower than Si in H₂O₂.", "The continuum alone hydrates a small ion too weakly, so with few waters the separate reactants lie too high, by tens of kJ/mol where there are none, and the levels above them are too low. The barrier can still be much higher, with so little water to carry a proton or hydrate the group that leaves."], "members": [{"member": "GeH₂(SiH₃)–SiH₃", "ωB97M-V": 154.4, "PBE0-D3(BJ)": 162.5, "r²SCAN-D4": 152.8, "LC-ωPBE-D3(BJ)": 169.6, "CCSD(T)": 172.3, "ωB97M-V in C-PCM": 159.7}, {"member": "Ge(SiH₃)(OH)₂–SiH₃", "ωB97M-V": 129.8, "PBE0-D3(BJ)": 131.9, "r²SCAN-D4": 127.1, "LC-ωPBE-D3(BJ)": 149.9, "CCSD(T)": 139.7, "ωB97M-V in C-PCM": 124.7}], "agreement": {"margin": 4.0, "all methods": {"on_each_member's_sign": {"agree": 2, "disagree": 0}, "on_each_pair's_order": {"agree": 1, "disagree": 0}}, "PBE0-D3(BJ) against ωB97M-V": {"on_each_member's_sign": {"agree": 2, "disagree": 0}, "on_each_pair's_order": {"agree": 1, "disagree": 0}, "mean_difference": 5.1, "mean_absolute_difference_as_percent_of_the_mean_size": 3.6, "mean_absolute_difference_in_changes_between_members_as_percent_of_their_mean_size": 24.4}, "r²SCAN-D4 against ωB97M-V": {"on_each_member's_sign": {"agree": 2, "disagree": 0}, "on_each_pair's_order": {"agree": 1, "disagree": 0}, "mean_difference": -2.15, "mean_absolute_difference_as_percent_of_the_mean_size": 1.5, "mean_absolute_difference_in_changes_between_members_as_percent_of_their_mean_size": 4.5}, "LC-ωPBE-D3(BJ) against ωB97M-V": {"on_each_member's_sign": {"agree": 2, "disagree": 0}, "on_each_pair's_order": {"agree": 1, "disagree": 0}, "mean_difference": 17.6, "mean_absolute_difference_as_percent_of_the_mean_size": 12.4, "mean_absolute_difference_in_changes_between_members_as_percent_of_their_mean_size": 19.9}, "CCSD(T) against ωB97M-V": {"on_each_member's_sign": {"agree": 2, "disagree": 0}, "on_each_pair's_order": {"agree": 1, "disagree": 0}, "mean_difference": 13.9, "mean_absolute_difference_as_percent_of_the_mean_size": 9.8, "mean_absolute_difference_in_changes_between_members_as_percent_of_their_mean_size": 32.5}, "ωB97M-V in C-PCM against ωB97M-V": {"on_each_member's_sign": {"agree": 2, "disagree": 0}, "on_each_pair's_order": {"agree": 1, "disagree": 0}, "mean_difference": 0.1, "mean_absolute_difference_as_percent_of_the_mean_size": 3.7, "mean_absolute_difference_in_changes_between_members_as_percent_of_their_mean_size": 42.3}}}]}